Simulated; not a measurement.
{"formula": "Sr3ZnPdO6", "space_group": "R-3c", "property": "infrared spectrum", "method": {"name": "r²SCAN, from the harmonic vibrations at Γ and the Born charges", "program": "dft", "known_error": "In our tests of r²SCAN on 200 measured infrared and Raman lines of 41 crystals, half of the frequencies were within 1.6% and nine in ten within 7%, soft ones worst, but no intensity was compared with a measurement."}, "notes": ["By symmetry, the optical modes are 4A1g + 10Eg, seen in Raman spectra alone; 6A2u + 11Eu, seen in infrared spectra alone; and 5A1u + 6A2g, seen in neither.", "Only a few kinds of bond are examined in naming a mode's motion, so it may also stretch others.", "The lines are at their harmonic, transverse frequencies. Stability away from Γ wasn't calculated. Intensities are areas, averaged over directions and for a mole of the formula as it's written. A relative one has the largest as 100, and is null where symmetry forbids the line. Brackets give the direction of the field that is absorbed. Only the main shares of the kinetic energy are given.", "The remaining notes are on the crystal's structure and ground state.", "The gap of an oxide of Zn, Cd, In or tetravalent Sn in r²SCAN is often half the real one."], "caution": "Some of these results are doubtful; see the notes after them.", "values": {"infrared_active_lines": 17, "strongest_line_cm-1": 568, "its_intensity_km_per_mol": 1439, "total_intensity_km_per_mol": 6300, "highest_polar_longitudinal_frequency_cm-1": 640, "lines": [{"frequency_cm-1": 106, "symmetry": "Eg", "relative_intensity": null, "raman_active": true, "kinetic_energy": "Zn 59%, Sr 38%"}, {"frequency_cm-1": 114, "symmetry": "A2g", "relative_intensity": null, "raman_active": false, "kinetic_energy": "Sr 94%"}, {"frequency_cm-1": 119, "symmetry": "Eu (⊥ c)", "relative_intensity": 0, "raman_active": false, "kinetic_energy": "Sr 87%"}, {"frequency_cm-1": 121, "symmetry": "A1g", "relative_intensity": null, "raman_active": true, "kinetic_energy": "Sr 99%"}, {"frequency_cm-1": 124, "symmetry": "A2u (∥ c)", "relative_intensity": 2, "raman_active": false, "kinetic_energy": "Sr 80%"}, {"frequency_cm-1": 129, "symmetry": "Eg", "relative_intensity": null, "raman_active": true, "kinetic_energy": "Sr 89%"}, {"frequency_cm-1": 131, "symmetry": "Eu (⊥ c)", "relative_intensity": 8, "raman_active": false, "kinetic_energy": "Zn 67%, Sr 16%"}, {"frequency_cm-1": 135, "symmetry": "A2u (∥ c)", "relative_intensity": 1, "raman_active": false, "kinetic_energy": "Sr 63%, Zn 28%"}, {"frequency_cm-1": 154, "symmetry": "Eg", "relative_intensity": null, "raman_active": true, "kinetic_energy": "Sr 51%, O 31%, Zn 18%"}, {"frequency_cm-1": 154, "symmetry": "Eu (⊥ c)", "relative_intensity": 0, "raman_active": false, "kinetic_energy": "Pd 51%, Sr 23%, O 22%"}, {"frequency_cm-1": 166, "symmetry": "A2g", "relative_intensity": null, "raman_active": false, "kinetic_energy": "Sr 69%, Zn 30%"}, {"frequency_cm-1": 167, "symmetry": "A1u", "relative_intensity": null, "raman_active": false, "kinetic_energy": "Sr 87%"}, {"frequency_cm-1": 173, "symmetry": "Eg", "relative_intensity": null, "raman_active": true, "kinetic_energy": "O 52%, Sr 48%"}, {"frequency_cm-1": 178, "symmetry": "Eu (⊥ c)", "relative_intensity": 33, "raman_active": false, "kinetic_energy": "Sr 55%, Pd 23%, O 16%"}, {"frequency_cm-1": 194, "symmetry": "Eu (⊥ c)", "relative_intensity": 48, "raman_active": false, "kinetic_energy": "Sr 67%, Pd 17%, O 16%"}, {"frequency_cm-1": 208, "symmetry": "Eg", "relative_intensity": null, "raman_active": true, "kinetic_energy": "Sr 48%, O 48%"}, {"frequency_cm-1": 209, "symmetry": "A2g", "relative_intensity": null, "raman_active": false, "kinetic_energy": "O 88%"}, {"frequency_cm-1": 214, "symmetry": "Eg", "relative_intensity": null, "raman_active": true, "kinetic_energy": "O 64%, Sr 25%"}, {"frequency_cm-1": 222, "symmetry": "A1u", "relative_intensity": null, "raman_active": false, "kinetic_energy": "Pd 61%, O 25%"}, {"frequency_cm-1": 225, "symmetry": "A2g", "relative_intensity": null, "raman_active": false, "kinetic_energy": "Zn 53%, Sr 32%, O 15%"}, {"frequency_cm-1": 225, "symmetry": "A1g", "relative_intensity": null, "raman_active": true, "kinetic_energy": "O 99%"}, {"frequency_cm-1": 232, "symmetry": "A2u (∥ c)", "relative_intensity": 63, "raman_active": false, "kinetic_energy": "Zn 53%, O 23%, Pd 17%"}, {"frequency_cm-1": 276, "symmetry": "A2u (∥ c)", "relative_intensity": 0, "raman_active": false, "kinetic_energy": "O 98%"}, {"frequency_cm-1": 287, "symmetry": "Eu (⊥ c)", "relative_intensity": 0, "raman_active": false, "kinetic_energy": "O 95%"}, {"frequency_cm-1": 303, "symmetry": "A1u", "relative_intensity": null, "raman_active": false, "kinetic_energy": "O 99%"}, {"frequency_cm-1": 335, "symmetry": "A2g", "relative_intensity": null, "raman_active": false, "kinetic_energy": "O 96%"}, {"frequency_cm-1": 336, "symmetry": "Eu (⊥ c)", "relative_intensity": 20, "raman_active": false, "kinetic_energy": "O 87%"}, {"frequency_cm-1": 344, "symmetry": "Eg", "relative_intensity": null, "raman_active": true, "kinetic_energy": "O 99%"}, {"frequency_cm-1": 367, "symmetry": "Eu (⊥ c)", "relative_intensity": 1, "raman_active": false, "kinetic_energy": "O 94%"}, {"frequency_cm-1": 375, "symmetry": "Eg", "relative_intensity": null, "raman_active": true, "kinetic_energy": "O 99%"}, {"frequency_cm-1": 388, "symmetry": "A2u (∥ c)", "relative_intensity": 16, "raman_active": false, "kinetic_energy": "O 79%, Pd 20%"}, {"frequency_cm-1": 391, "symmetry": "Eu (⊥ c)", "relative_intensity": 24, "raman_active": false, "kinetic_energy": "O 85%"}, {"frequency_cm-1": 431, "symmetry": "A1g", "relative_intensity": null, "raman_active": true, "kinetic_energy": "O 100%"}, {"frequency_cm-1": 470, "symmetry": "A1u", "relative_intensity": null, "raman_active": false, "kinetic_energy": "O 92%"}, {"frequency_cm-1": 524, "symmetry": "A2u (∥ c)", "relative_intensity": 91, "raman_active": false, "kinetic_energy": "O 74%, Pd 24%", "motion": "stretches Pd–O"}, {"frequency_cm-1": 531, "symmetry": "Eu (⊥ c)", "relative_intensity": 28, "raman_active": false, "kinetic_energy": "O 78%, Pd 22%", "motion": "stretches Pd–O"}, {"frequency_cm-1": 563, "symmetry": "A1u", "relative_intensity": null, "raman_active": false, "kinetic_energy": "O 81%, Pd 19%", "motion": "stretches Pd–O"}, {"frequency_cm-1": 565, "symmetry": "Eg", "relative_intensity": null, "raman_active": true, "kinetic_energy": "O 100%", "motion": "stretches Pd–O"}, {"frequency_cm-1": 568, "symmetry": "Eu (⊥ c)", "relative_intensity": 100, "raman_active": false, "kinetic_energy": "O 83%, Pd 17%", "motion": "stretches Pd–O"}, {"frequency_cm-1": 583, "symmetry": "Eg", "relative_intensity": null, "raman_active": true, "kinetic_energy": "O 100%", "motion": "stretches Pd–O"}, {"frequency_cm-1": 597, "symmetry": "A2g", "relative_intensity": null, "raman_active": false, "kinetic_energy": "O 100%", "motion": "stretches Pd–O"}, {"frequency_cm-1": 610, "symmetry": "A1g", "relative_intensity": null, "raman_active": true, "kinetic_energy": "O 100%", "motion": "stretches Pd–O"}]}, "structure": {"cell": {"a": 9.607, "c": 11.12}, "sites": [["Sr", "18e", 0.3658, 0, 0.25], ["Zn", "6a", 0, 0, 0.25], ["Pd", "6b", 0, 0, 0], ["O", "36f", 0.0211, 0.1731, 0.3871]], "relaxed_in": "r²SCAN", "starting_structure": "a guess, made by putting other elements into another crystal's structure, and relaxing or resizing it with learned potentials"}, "ground_state": {"method": "r²SCAN", "program": "dft", "energy_above_hull_meV_per_atom": 0, "magnetic_order": "none"}, "notes_on_the_results": {"notes": ["The second strongest line, at 524 cm⁻¹, is 91% as strong as the strongest, so a small error could make them change places.", "The Born charges, as means over directions and each element's atoms, are 2.64 for Sr, 2.12 for Zn, 2.31 for Pd and −2.06 for O. A line's dipole needn't follow from the mean Born charges, since their principal values run from 2.13 to 3.10 for Sr, from 1.33 to 3.70 for Zn, from 1.97 to 2.97 for Pd and from −3.01 to −1.42 for O."]}, "run_times": {"this_property": ["r²SCAN DFPT Γ-point phonons, permittivity and Born charges with their ground state (22 atoms, 54 k-points, further k-points of its own for the field's response): 45 s on 16 vCPUs (AMD EPYC)."]}}